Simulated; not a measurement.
{"series": "Defects on a site of O in rutile SnO2, at the charge +1", "what_changes": "the guest", "about": "These values are gathered from the members' own records, and the series may have further members that aren't given here. A pair of members is compared in the methods that have both. The methods disagree on it if two put it in opposite orders, each by more than any stated margin, and it's otherwise too close to tell if one is within that margin. Signs are counted likewise. A percentage is null where the mean size is within the margin. Agreement between methods doesn't show that they're right.", "quantities": [{"quantity": "the relaxation volume with the Fermi level tied to the conduction band's edge, in Å³", "methods_and_checks": ["Plane-wave PAW DFT, from supercells' stresses, with each method on its own lattice. Against measurements, and as a share of their mean size, HSE06 missed the volumes of 12 dopants in Si, Ge, GaAs and diamond by 20% on average, the pressure shifts of 16 levels in Si, Ge, GaAs and InP by 19%, and the traceless dipoles of 6 defects in Si and diamond by 26%, with every clear sign right. Most of those levels' shifts are largely the band's own. No other host was checked, and so no oxide or nitride."], "members": [{"member": "F on a site of O", "HSE06": 9.6, "DD-r²SCAN": 9.2, "r²SCAN": 9.2}, {"member": "a vacancy of O", "HSE06": 10.6, "DD-r²SCAN": 9.4, "r²SCAN": 10.4}], "agreement": {"margin": 0.7, "all methods": {"on_each_member's_sign": {"agree": 2, "disagree": 0}, "on_each_pair's_order": {"agree": 0, "disagree": 0, "too_close_to_tell": 1}}, "DD-r²SCAN against HSE06": {"on_each_member's_sign": {"agree": 2, "disagree": 0}, "on_each_pair's_order": {"agree": 0, "disagree": 0, "too_close_to_tell": 1}, "mean_difference": -0.8, "mean_absolute_difference_as_percent_of_the_mean_size": 7.9, "mean_absolute_difference_in_changes_between_members_as_percent_of_their_mean_size": 80.0}, "r²SCAN against HSE06": {"on_each_member's_sign": {"agree": 2, "disagree": 0}, "on_each_pair's_order": {"agree": 1, "disagree": 0}, "mean_difference": -0.3, "mean_absolute_difference_as_percent_of_the_mean_size": 3.0, "mean_absolute_difference_in_changes_between_members_as_percent_of_their_mean_size": 20.0}}}]}